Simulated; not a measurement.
{"title": "Electromigration barriers: the divacancy in TiSi", "crystal": {"formula": "TiSi", "structure": "FeB type", "space group": "Pnma (62)", "r²SCAN conventional cell's edges in Å, and its angles": [6.506, 3.631, 4.99, 90.0, 90.0, 90.0]}, "method": "Plane-wave PAW DFT in our DFT code, in a periodic cell of 96 sites, at the perfect crystal's lattice at 0 K, with no spin–orbit coupling or zero-point energy. The learned potential PET-MAD proposed the starting structures, and gives none of the values. Structures and vibrations are r²SCAN's, without spin, with 0.25 eV of Gaussian smearing and k-points about 0.21 Å⁻¹ apart. Energies are single points on an interpolated mesh that is three times as fine, extrapolated from 0.15 eV of smearing to none, each with a search for lower electronic and magnetic states at 0.31 Å⁻¹. PBEsol and RPBE take those structures, scaled to their own volumes of the crystal. The smooth cutoff's middle is 360 eV in r²SCAN and 360 eV in the others. Each energy is corrected to zero pressure, by r²SCAN's stress and bulk modulus. The vibrations of the saddle of hop 1, the saddle of hop 2, the saddle of hop 5 and the saddle of hop 8 were run separately, in 51 minutes on an H100, and aren't among its listed runs.", "lab_check": "This method missed its lab check. The main method differed from the measured values of 12 energies of vacancies' formation and migration by 12% on average; 5 elements' activation energies of self-diffusion by 3% on average; 5 elements' diffusion coefficients at high temperatures by a factor of 6.9 on average (all too low); 7 tracers' activation energies in compounds by 27% on average (5 too high); and 4 tracers' diffusion coefficients in compounds by a factor of 110 on average (all too low). Those are in Al, Co, Cu, Mo, MoSi2, Ni2Si, Ni3Al, NiAl, TiAl and W, and we found no firm value for Ru, Rh or Ir. Only the compounds' tracers were outside our limits. Compounds were taken as exactly stoichiometric, though a slight excess of one element can move their energies by more than these misses.", "our_tests": "In r²SCAN, in five or six crystals of high symmetry, cells of over twice the size moved 24 single defects' formation energies by 2% on average (0.13 eV at most), and 10 vacancies' barriers by 2% (0.08 eV). One of those cells' 9 searches for an interstitial missed its lowest form, by 0.2 eV. Denser k-points moved such energies by under 1% on average, and prefactors by up to threefold. A second search, on another potential, repeated 20 of 20 defects' barriers, and VASP's single points differed on 13 by under 1% on average (0.04 eV at most). A search can still miss a lower form or route. ", "about": "As this defect travels it carries 1 Si atom the other way and 1 Ti atom the other way. A migration barrier is the highest saddle of the lowest route found on which the defect advances without end, over the lowest form that has the same atoms, which needn't lie on that route. How much it carries depends on its number too, so the activation energy adds its formation energy, with atoms taken from or given to the bulk. That is an effective energy at 300 °C, with the chemical potentials that the bulk's single defects set at the exact composition. Rates are from classical harmonic transition-state theory, with the forms in equilibrium with each other, and are poor for barriers under about 0.15 eV. All methods use r²SCAN's vibrations of all the free atoms, in which any mode under 1.0 THz counts as that, but for a saddle's unstable one. Diffusion is that of a walk on the listed hops. A hop with no prefactor of its own takes that of r²SCAN's limiting one, and a form with no vibrations of its own takes the entropy of r²SCAN's lowest. The walk's count of parallel paths can be threefold off. The temperatures stand for a working chip, an accelerated test and the hottest step in making its wiring, at zero pressure. The current's force isn't calculated here. Lengths are in Å, volumes in Å³, charges in e and moments in μB. Bader charges are rough, and are left out where the program found their basins unstable.", "search": {"about": "The potential tried hops of near atoms of either element into an empty site, and of two in a chain where one alone fell back. The defect had to stay within about 5 Å across, with at most three further misplaced atoms or empty sites. It sought no saddle over 7 eV. r²SCAN screened the likely hops by single points, and refined the lowest routes by climbing-image elastic bands.", "on the potential": {"forms": 175, "elastic bands": 482}, "in r²SCAN": {"single points": 31, "relaxations": 7, "elastic bands": 10}}, "effective formation energy of its lowest form, eV": {"r²SCAN": 3.74, "PBEsol": 3.99, "RPBE": 3.4, "spread": "0.59 eV, or 16% of their mean size"}, "binding energy of form 1 against its parts far apart (Si vacancy and Ti vacancy), in eV, positive if bound": {"r²SCAN": 0.89, "PBEsol": 0.78, "RPBE": 0.79}, "supercell": [[6.5063, 0.0, 9.9791], [6.5063, 0.0, -9.9791], [6.5063, 10.8941, 0.0]], "perfect crystal, in r²SCAN": {"Si": {"mean Bader charge": -1.25, "mean Bader volume": 18.8}, "Ti": {"mean Bader charge": 1.25, "mean Bader volume": 10.6}}, "forms, with energies over each method's lowest": [{"form": 1, "energy, eV": {"r²SCAN": 0.0, "PBEsol": 0.0, "RPBE": 0.0}, "in r²SCAN": {"parts": [{"part": "Si vacancy", "neighbours": {"Si": "2 at 2.25", "Ti": "4 at 2.65, 1 at 2.72, 1 at 2.76"}, "neighbours in the perfect cell": {"Si": "2 at 2.39", "Ti": "1 at 2.56, 4 at 2.57, 1 at 2.72, 1 at 2.76"}, "neighbours' mean Bader charges": {"Si": -1.45, "Ti": 1.24}}, {"part": "Ti vacancy", "neighbours": {"Si": "4 at 2.44, 2 at 2.70", "Ti": "2 at 3.27"}, "neighbours in the perfect cell": {"Si": "1 at 2.56, 4 at 2.57, 1 at 2.72, 1 at 2.76", "Ti": "2 at 3.19"}, "neighbours' mean Bader charges": {"Si": -1.06, "Ti": 1.25}}], "the parts' distances from each other": [2.56], "structure": {"elements, in order": "Si47Ti47", "positions": [[3.0713, 2.6558, 0.7976], [6.1011, 2.6636, 1.7999], [6.8349, 0.9079, -6.7546], [10.0448, 0.9079, -0.7329], [9.5254, 2.6404, -4.374], [6.2377, 2.7285, 6.7841], [6.8028, 0.9078, -1.7739], [10.0387, 0.9078, 4.2644], [9.4636, 2.7195, 0.7135], [12.7238, 2.7203, 1.781], [6.7181, 0.9079, 3.241], [3.5754, 0.9079, -0.7116], [9.4679, 2.7218, 5.7125], [6.221, 2.7192, -3.2225], [6.8007, 0.9078, 8.218], [10.0424, 4.5361, -0.7262], [9.476, 6.3524, -4.2694], [12.7296, 6.362, -3.2207], [6.8007, 4.5356, -1.7785], [10.0406, 4.5359, 4.2695], [9.4618, 6.3489, 0.7183], [12.7347, 6.3521, 1.7606], [6.7942, 4.5267, 3.1884], [3.5191, 4.5229, -0.6948], [9.476, 6.3573, 5.7097], [6.2233, 6.3478, -3.2206], [13.3059, 4.5482, -1.7662], [10.0422, 8.1853, 4.2669], [9.5776, 10.0542, 0.7977], [12.607, 10.0464, 1.7999], [13.2706, 8.156, -6.7622], [10.0422, 4.5244, -5.7122], [15.9681, 6.3611, 0.7184], [6.2286, 6.358, 1.7606], [13.2705, 4.5539, 3.2168], [16.5487, 8.1738, -0.7262], [16.0316, 10.0695, -4.3739], [12.7438, 9.9813, 6.7839], [13.3069, 8.1741, -1.7785], [10.0406, 8.1739, -5.7097], [15.9699, 9.9904, 0.7135], [12.7239, 9.9897, -8.198], [13.3003, 8.1834, 3.1884], [10.0254, 8.187, -0.6948], [9.4679, 9.9878, -4.2667], [12.7273, 9.9905, -3.2225], [6.7995, 8.1616, -1.7663], [8.5557, 2.7784, -6.8339], [5.406, 2.7825, 4.397], [1.1525, 0.9079, 0.6511], [10.9302, 0.9079, -3.1407], [8.6308, 2.7228, -1.8929], [11.8723, 2.7253, -0.6368], [7.6422, 0.9078, -4.3648], [10.8934, 0.908, 1.8517], [8.6118, 2.714, 3.1283], [5.356, 2.7172, -5.6321], [7.6468, 0.9079, 0.6422], [4.3937, 0.9078, -3.1361], [8.6183, 2.7146, 8.1367], [5.3712, 2.7403, -0.6593], [7.6377, 0.9078, 5.625], [10.9027, 4.5266, -3.1436], [8.6185, 6.3479, -1.8548], [11.8595, 6.3656, -0.6452], [7.6732, 4.5152, -4.3601], [10.8984, 4.537, 1.8496], [8.6091, 6.3606, 3.1402], [11.8614, 6.3724, 4.3448], [7.6438, 4.5226, 0.6448], [10.8988, 4.535, 6.8556], [15.1248, 6.3619, -1.8548], [5.3532, 6.3442, -0.6451], [7.6475, 4.5423, 5.6209], [10.9064, 8.1465, 1.8634], [8.5557, 9.9316, 3.1454], [11.912, 9.9275, 4.3968], [7.6651, 8.1929, 0.6512], [4.4003, 4.5634, 1.8633], [8.609, 6.3492, -6.8389], [11.8615, 6.3375, -5.6343], [14.1714, 4.5172, 0.6512], [10.9027, 8.1831, 6.8355], [15.1371, 9.987, -1.8928], [18.3786, 9.9844, -0.6368], [14.1795, 8.1947, -4.36], [10.8985, 8.1729, -8.1295], [15.1181, 9.9957, 3.1284], [11.8622, 9.9927, -5.6321], [14.15, 8.1874, 0.6449], [10.8987, 8.1747, -3.1235], [8.6184, 9.9952, -1.8425], [11.8774, 9.9694, -0.6594], [14.1538, 8.1675, 5.6209]]}}}, {"form": 2, "energy, eV": {"r²SCAN": 0.5, "PBEsol": 0.42, "RPBE": 0.44}, "in r²SCAN": {"parts": ["Si vacancy", "Ti vacancy"], "the parts' distances from each other": [2.57]}}, {"form": 3, "energy, eV": {"r²SCAN": 0.51, "PBEsol": 0.46, "RPBE": 0.48}, "in r²SCAN": {"parts": ["Si vacancy", "Ti vacancy"], "the parts' distances from each other": [2.57]}}, {"form": 4, "energy, eV": {"r²SCAN": 0.57, "PBEsol": 0.46, "RPBE": 0.5}, "in r²SCAN": {"parts": ["Si vacancy", "Ti vacancy"], "the parts' distances from each other": [2.72]}}, {"form": 5, "energy, eV": {"r²SCAN": 1.22, "PBEsol": 1.07, "RPBE": 1.12}, "in r²SCAN": {"parts": ["Ti vacancy", "Ti vacancy", {"part": "Ti on Si's site", "moment": 0.65}], "the parts' distances from each other, from an antisite's lattice site": [3.19, 2.56, 2.57], "other atoms far off any site, with that distance": [["Ti", 0.91]]}}, {"form": 6, "energy, eV": {"r²SCAN": 1.66, "PBEsol": 1.51, "RPBE": 1.54}, "in r²SCAN": {"parts": ["Ti vacancy", "Ti vacancy", {"part": "Ti on Si's site", "moment": 0.66}], "the parts' distances from each other, from an antisite's lattice site": [3.23, 2.56, 2.57], "other atoms far off any site, with that distance": [["Ti", 0.86]]}}], "hops, with energies likewise": [{"hop": 1, "from form": 5, "to form": 1, "moves": ["Ti goes 2.11 Å, from off the sites to Ti's site"], "saddle, eV": {"r²SCAN": 1.26, "PBEsol": 1.17, "RPBE": 1.19}, "r²SCAN Vineyard prefactor from form 1, THz": 80.0}, {"hop": 2, "from form": 2, "to form": 4, "moves": ["Si goes 2.16 Å, from Si's site to Si's site"], "saddle, eV": {"PBEsol": 1.07, "RPBE": 1.14}, "r²SCAN Vineyard prefactor from form 1, THz": 77.0}, {"hop": 3, "from form": 2, "to form": 5, "moves": ["Ti goes 1.89 Å, from Ti's site to off the sites"], "saddle, eV": {"r²SCAN": 1.41, "PBEsol": 1.24, "RPBE": 1.29}, "r²SCAN Vineyard prefactor from form 1, THz": 150.0}, {"hop": 4, "from form": 3, "to form": 6, "moves": ["Ti goes 1.79 Å, from Ti's site to off the sites"], "saddle, eV": {"r²SCAN": 1.72, "PBEsol": 1.54, "RPBE": 1.58}}, {"hop": 5, "from form": 1, "to form": 6, "moves": ["Ti goes 2.32 Å along about ⟨121⟩, from Ti's site to off the sites"], "saddle, eV": {"r²SCAN": 1.77, "PBEsol": 1.65, "RPBE": 1.63}, "r²SCAN Vineyard prefactor from form 1, THz": 67.0}, {"hop": 6, "from form": 3, "to form": 2, "moves": ["Si goes 3.11 Å along about ⟨20-1⟩, from Si's site to Si's site"], "saddle, eV": {"r²SCAN": 2.07, "PBEsol": 1.75, "RPBE": 1.81}, "r²SCAN Vineyard prefactor from form 1, THz": 530.0}, {"hop": 7, "from form": 4, "to form": 3, "moves": ["Ti goes 3.31 Å, from Ti's site to Ti's site"], "saddle, eV": {"r²SCAN": 2.08, "PBEsol": 1.99, "RPBE": 1.92}, "r²SCAN Vineyard prefactor from form 1, THz": 25.0}, {"hop": 8, "from form": 2, "to form": 1, "moves": ["Si goes 3.85 Å, from Si's site to Si's site"], "saddle, eV": {"r²SCAN": 2.23, "PBEsol": 1.88, "RPBE": 1.93}, "r²SCAN Vineyard prefactor from form 1, THz": 3800.0}], "directions": {"along a": {"the hops in one period of r²SCAN's route, each in some orientation and sense": [6, 3, 1, 5, 4, 6, 3, 1, 5, 4], "limiting hop": {"r²SCAN": 6, "PBEsol": 6, "RPBE": 6}, "migration barrier, eV": {"r²SCAN": 2.07, "PBEsol": 1.75, "RPBE": 1.81, "spread": "0.31 eV, or 17% of their mean size"}, "activation energy, with its formation, eV": {"r²SCAN": 5.8, "PBEsol": 5.74, "RPBE": 5.21, "spread": "0.59 eV, or 11% of their mean size"}, "r²SCAN migration volume": -2.8, "rates": {"r²SCAN unstable mode, i THz": 4.9, "r²SCAN Vineyard prefactor from form 1, in the fixed cell, THz": 530.0, "prefactor with thermal expansion, as used, THz": 220.0, "log10 of the passages over one such saddle each way, per second, over the number of defects in the lowest form": {"100 °C": {"r²SCAN": -13.6, "PBEsol": -9.3, "RPBE": -10.1, "spread": 4.3}, "300 °C": {"r²SCAN": -3.8, "RPBE": -1.6}, "400 °C": {"PBEsol": 1.2, "RPBE": 0.8}}}, "log10 of the defect's own diffusion coefficient at 300 °C, in cm²/s": {"r²SCAN": -18.5, "PBEsol": -15.9, "RPBE": -16.3}, "limiting saddle, in r²SCAN": {"moving atoms": [{"element": "Si", "off the straight line": 0.63, "neighbours": {"Ti": "1 at 2.50, 1 at 2.58, 1 at 2.76, 1 at 2.88", "Si": "1 at 2.67, 1 at 2.87, 1 at 2.98"}, "Bader charge": -0.7, "Bader volume": 22.2}], "structure": {"elements, in order": "Si47Ti47", "positions": [[2.9747, 2.7139, 0.7265], [6.2317, 2.6026, 1.9175], [6.8457, 0.9106, -6.7426], [10.0378, 0.9049, -0.7333], [9.6012, 2.6235, -4.3972], [6.1732, 2.7573, 6.6903], [6.7946, 0.9051, -1.7787], [9.9673, 0.9101, 4.2451], [9.4606, 2.714, 0.7196], [12.7311, 2.7097, 1.7834], [5.3032, 1.4661, 4.1536], [3.5451, 0.9014, -0.7292], [9.4481, 2.7193, 5.7028], [6.2137, 2.7153, -3.2204], [6.7806, 0.9269, 8.1829], [10.031, 4.5297, -0.7091], [9.4719, 6.3445, -4.3029], [12.7231, 6.3624, -3.2213], [6.7956, 4.523, -1.7698], [10.0403, 4.5335, 4.2655], [9.4571, 6.3489, 0.7228], [12.7276, 6.3371, 1.7678], [6.6823, 4.4856, 3.2718], [3.5362, 4.5252, -0.7313], [9.4779, 6.3554, 5.7056], [6.2249, 6.3378, -3.2221], [13.2912, 4.5284, -1.7674], [10.0254, 8.1728, 4.2597], [9.4673, 9.9709, 0.7104], [12.7766, 10.0526, 1.8584], [13.2945, 8.1822, -6.7602], [10.1548, 4.4979, -5.6998], [15.9758, 6.3497, 0.7129], [6.2351, 6.346, 1.7938], [13.301, 4.524, 3.2254], [16.553, 8.1647, -0.7295], [16.0304, 10.0715, -4.3868], [12.7356, 9.9631, 6.7811], [13.2951, 8.1726, -1.7795], [10.0302, 8.1819, -5.7229], [15.9697, 9.9848, 0.706], [12.7251, 9.9976, -8.1978], [13.3087, 8.1575, 3.1851], [10.039, 8.1652, -0.7293], [9.4476, 9.9936, -4.2761], [12.7189, 9.9917, -3.2233], [6.7935, 8.1531, -1.7692], [4.3805, 0.8587, 1.8186], [8.6277, 2.7515, -6.8494], [1.152, 0.9038, 0.6377], [10.9342, 0.8848, -3.1393], [8.6355, 2.7201, -1.9029], [11.8702, 2.7203, -0.6384], [7.6494, 0.9185, -4.3449], [10.8859, 0.9086, 1.858], [8.598, 2.7575, 3.1308], [5.3386, 2.6986, -5.6345], [7.6405, 0.9133, 0.6252], [4.3834, 0.9065, -3.145], [8.6005, 2.7168, 8.1177], [5.3777, 2.7166, -0.5951], [7.5761, 0.9084, 5.618], [10.88, 4.5681, -3.1049], [8.6235, 6.3362, -1.8699], [11.8609, 6.3515, -0.6456], [7.6789, 4.5017, -4.3474], [10.8943, 4.5316, 1.8532], [8.5912, 6.3397, 3.1348], [11.8647, 6.3537, 4.3424], [7.6264, 4.5058, 0.6597], [10.9005, 4.5325, 6.8394], [15.1144, 6.3511, -1.8635], [5.3639, 6.3352, -0.6327], [7.6698, 4.5592, 5.6488], [10.9206, 8.178, 1.8438], [8.6006, 9.9663, 3.1199], [11.8937, 9.8727, 4.3636], [7.6439, 8.1742, 0.6455], [4.4084, 4.552, 1.8171], [8.6167, 6.341, -6.8446], [11.8596, 6.3836, -5.6287], [14.1642, 4.5231, 0.6503], [10.893, 8.1777, 6.8304], [15.1396, 9.9778, -1.8974], [18.3774, 9.9882, -0.6444], [14.1742, 8.1859, -4.3444], [10.903, 8.1653, -8.1302], [15.1122, 9.9699, 3.1165], [11.8418, 10.0121, -5.6364], [14.1472, 8.17, 0.6323], [10.8934, 8.1693, -3.1456], [8.6012, 9.9905, -1.8619], [11.8776, 9.9788, -0.6178], [14.1528, 8.1669, 5.6139]]}}}, "along b": {"the hops in one period of r²SCAN's route, each in some orientation and sense": [3, 1, 1, 3, 2, 2], "limiting hop": {"r²SCAN": 3, "PBEsol": 3, "RPBE": 3}, "migration barrier, eV": {"r²SCAN": 1.41, "PBEsol": 1.24, "RPBE": 1.29, "spread": "0.18 eV, or 13% of their mean size"}, "activation energy, with its formation, eV": {"r²SCAN": 5.15, "PBEsol": 5.23, "RPBE": 4.69, "spread": "0.53 eV, or 11% of their mean size"}, "r²SCAN migration volume": -4.2, "rates": {"r²SCAN unstable mode, i THz": 3.4, "r²SCAN Vineyard prefactor from form 1, in the fixed cell, THz": 150.0, "prefactor with thermal expansion, as used, THz": 41.0, "log10 of the passages over one such saddle each way, per second, over the number of defects in the lowest form": {"100 °C": {"r²SCAN": -5.5, "PBEsol": -3.1, "RPBE": -3.9, "spread": 2.4}, "300 °C": {"r²SCAN": 1.2, "PBEsol": 2.7, "RPBE": 2.2, "spread": 1.5}, "400 °C": {"r²SCAN": 3.0, "PBEsol": 4.4, "RPBE": 3.9, "spread": 1.4}}}, "log10 of the defect's own diffusion coefficient at 300 °C, in cm²/s": {"r²SCAN": -14.1, "PBEsol": -12.6, "RPBE": -13.0}, "limiting saddle, in r²SCAN": {"moving atoms": [{"element": "Ti", "off the straight line": 0.04, "neighbours": {"Si": "1 at 2.70, 2 at 2.91, 1 at 2.98, 2 at 3.17, 1 at 3.37, 1 at 3.46", "Ti": "1 at 2.81, 1 at 2.84, 1 at 3.00"}, "Bader charge": 1.09, "Bader volume": 14.2, "moment": 0.5}], "structure": {"elements, in order": "Si47Ti47", "positions": [[2.958, 2.701, 0.8449], [6.1403, 2.6875, 1.8058], [6.9926, 0.9793, -6.7784], [10.0491, 0.9079, -0.7474], [9.5128, 2.5991, -4.4842], [6.2469, 2.7273, 6.7931], [6.8024, 0.9114, -1.7658], [10.0408, 0.911, 4.2605], [9.46, 2.7219, 0.7017], [12.7579, 2.7266, 1.7683], [6.7076, 0.9221, 3.2711], [3.5515, 0.9306, -0.6963], [9.4717, 2.7247, 5.7096], [6.2249, 2.711, -3.234], [6.7861, 0.906, 8.2119], [10.046, 4.5356, -0.7412], [9.4933, 6.3377, -4.2969], [12.7126, 6.36, -3.2228], [6.7978, 4.5257, -1.775], [10.0497, 4.5274, 4.2622], [9.4684, 6.3505, 0.7112], [12.7282, 6.3397, 1.8015], [6.8107, 4.5506, 3.1844], [3.524, 4.5206, -0.6998], [9.4818, 6.3449, 5.7153], [6.2219, 6.3446, -3.2188], [13.294, 4.5478, -1.7762], [10.0588, 8.1498, 4.2869], [9.5536, 10.0561, 0.804], [12.6223, 10.0522, 1.8036], [13.257, 8.1461, -6.7469], [9.9425, 4.4627, -5.7973], [15.9692, 6.3639, 0.7237], [6.2273, 6.3655, 1.7541], [13.4116, 4.4806, 3.2006], [16.5448, 8.1755, -0.7244], [16.0351, 10.0712, -4.3966], [12.7398, 9.9804, 6.7791], [13.2981, 8.1779, -1.7746], [10.0449, 8.1831, -5.7112], [15.9658, 9.997, 0.713], [12.7189, 10.0102, -8.1623], [13.2843, 8.1849, 3.2027], [10.0317, 8.185, -0.6999], [9.4685, 9.9888, -4.2651], [12.7222, 9.9902, -3.2198], [6.8001, 8.1638, -1.7655], [3.8364, 1.106, 2.8332], [5.4525, 2.8272, 4.4127], [1.1306, 0.8891, 0.6221], [10.9275, 0.925, -3.1869], [8.6435, 2.7181, -1.9172], [11.8683, 2.7235, -0.6363], [7.6442, 0.8816, -4.3465], [10.8902, 0.9218, 1.8534], [8.6019, 2.7117, 3.1243], [5.3598, 2.712, -5.6429], [7.6472, 0.9115, 0.6451], [4.3915, 0.9106, -3.1346], [8.6229, 2.7118, 8.1439], [5.3547, 2.7328, -0.642], [7.6577, 0.912, 5.6442], [10.8905, 4.4953, -3.1771], [8.6228, 6.3432, -1.8711], [11.8684, 6.3631, -0.6304], [7.6768, 4.5214, -4.3316], [10.8953, 4.5286, 1.8478], [8.6192, 6.3551, 3.1337], [11.8784, 6.3339, 4.3421], [7.6509, 4.5341, 0.635], [10.9048, 4.5252, 6.8539], [15.1206, 6.3599, -1.8518], [5.3469, 6.3452, -0.6462], [7.6442, 4.5465, 5.6194], [10.8931, 8.1655, 1.8697], [8.5498, 9.858, 3.1474], [11.8917, 9.9535, 4.3795], [7.667, 8.2123, 0.6557], [4.4263, 4.5613, 1.8333], [8.6082, 6.3793, -6.8467], [11.8426, 6.3214, -5.6365], [14.1506, 4.5548, 0.6149], [10.8987, 8.1828, 6.8404], [15.1409, 9.9905, -1.9048], [18.383, 9.9846, -0.6225], [14.1834, 8.1907, -4.3446], [10.8971, 8.1768, -8.1325], [15.093, 10.0066, 3.132], [11.8643, 10.0145, -5.6381], [14.1428, 8.1794, 0.6482], [10.8947, 8.1797, -3.128], [8.6216, 10.0063, -1.8251], [11.8623, 9.9843, -0.6452], [14.1543, 8.1583, 5.6199]]}}}, "along c": {"the hops in one period of r²SCAN's route, each in some orientation and sense": [7, 6, 2, 7, 6, 2], "limiting hop": {"r²SCAN": 7, "PBEsol": 8, "RPBE": 7}, "migration barrier, eV": {"r²SCAN": 2.08, "PBEsol": 1.88, "RPBE": 1.92, "spread": "0.20 eV, or 10% of their mean size"}, "form 1 isn't on this route, whose barrier from its own lowest form is, in eV": {"r²SCAN": 1.58, "PBEsol": 1.57, "RPBE": 1.47}, "activation energy, with its formation, eV": {"r²SCAN": 5.82, "PBEsol": 5.87, "RPBE": 5.32, "spread": "0.55 eV, or 10% of their mean size"}, "r²SCAN migration volume": 1.2, "rates": {"r²SCAN unstable mode, i THz": 3.0, "r²SCAN Vineyard prefactor from form 1, in the fixed cell, THz": 25.0, "prefactor with thermal expansion, as used, THz": 36.0, "prefactor in a method with another limiting hop or lowest form, from r²SCAN's vibrations of those, with thermal expansion, as used, THz": {"PBEsol": 1400.0}, "log10 of the passages over one such saddle each way, per second, over the number of defects in the lowest form": {"100 °C": {"r²SCAN": -14.5, "RPBE": -12.4}, "300 °C": {"r²SCAN": -4.7, "RPBE": -3.3}, "400 °C": {"r²SCAN": -2.0, "RPBE": -0.8}}}, "doubts": ["Some of these results are doubtful; see the notes after them."], "limiting saddle, in r²SCAN": {"moving atoms": [{"element": "Ti", "off the straight line": 0.66, "neighbours": {"Si": "1 at 2.44, 1 at 2.54, 1 at 2.61, 1 at 2.86, 1 at 2.90", "Ti": "1 at 2.64, 1 at 3.12"}, "Bader charge": 1.15, "Bader volume": 13.1}], "structure": {"elements, in order": "Si47Ti47", "positions": [[2.9854, 2.7262, 0.7467], [6.1789, 2.7261, 1.7999], [6.84, 0.913, -6.7379], [10.0576, 0.914, -0.7396], [9.3312, 2.8128, -4.2792], [6.213, 2.7176, 6.7663], [6.8038, 0.9119, -1.7739], [10.0491, 0.9123, 4.2824], [9.4739, 2.7134, 0.7377], [12.7397, 2.7135, 1.7888], [6.6114, 0.9772, 3.3657], [3.5509, 0.9136, -0.7028], [9.4768, 2.7305, 5.7128], [6.2212, 2.7327, -3.2141], [6.7692, 0.9149, 8.2346], [10.044, 4.5351, -0.7255], [9.4833, 6.3531, -4.3037], [12.7324, 6.3595, -3.2293], [6.7905, 4.5537, -1.7712], [10.048, 4.535, 4.265], [9.4739, 6.3552, 0.7175], [12.7384, 6.3463, 1.7574], [6.6963, 4.4898, 3.2758], [3.5382, 4.5363, -0.7226], [9.479, 6.3504, 5.7115], [6.2096, 6.3764, -3.2024], [13.2965, 4.5385, -1.7758], [10.0165, 8.1522, 4.2671], [9.4915, 9.9866, 0.7282], [12.7478, 10.0035, 1.8065], [13.3333, 8.1877, -6.7589], [10.174, 4.4699, -5.6956], [15.9811, 6.3671, 0.7107], [6.2471, 6.3523, 1.7938], [13.315, 4.5373, 3.2097], [16.554, 8.1845, -0.7284], [16.0456, 10.054, -4.3452], [12.6468, 10.0384, 6.7635], [13.2999, 8.1746, -1.778], [10.0353, 8.1871, -5.7218], [15.9764, 10.0092, 0.7304], [12.7465, 10.0012, -8.1917], [13.3511, 8.1319, 3.1927], [10.0501, 8.1795, -0.7256], [9.4906, 9.9843, -4.2631], [12.728, 9.9939, -3.2149], [6.7923, 8.1901, -1.7817], [4.3775, 0.8908, 1.8888], [8.622, 2.7409, -6.8201], [4.594, 1.1595, 5.4405], [1.173, 0.9143, 0.6632], [8.5962, 2.7307, -1.8344], [11.8844, 2.7374, -0.6135], [7.6496, 0.9133, -4.3493], [10.8964, 0.9123, 1.8778], [8.6006, 2.7159, 3.1471], [5.3601, 2.7255, -5.6315], [7.639, 0.9307, 0.6726], [4.3981, 0.9174, -3.1237], [8.6043, 2.7103, 8.1257], [5.3732, 2.7266, -0.6374], [7.6966, 0.8903, 5.6574], [10.8978, 4.5353, -3.1274], [8.6228, 6.3578, -1.8643], [11.8684, 6.3517, -0.65], [7.6092, 4.6068, -4.3584], [10.9078, 4.533, 1.8473], [8.6036, 6.3312, 3.1293], [11.8707, 6.3505, 4.3477], [7.6547, 4.5233, 0.644], [10.9047, 4.5401, 6.8482], [15.118, 6.3582, -1.8601], [5.3644, 6.3676, -0.6264], [7.6825, 4.5559, 5.6451], [10.9206, 8.1695, 1.8556], [8.6515, 10.0184, 3.1461], [11.9153, 9.8104, 4.3207], [7.6569, 8.1843, 0.639], [4.3952, 4.5727, 1.8312], [8.6406, 6.3344, -6.8455], [11.8671, 6.3867, -5.6309], [14.1647, 4.5279, 0.6386], [10.8952, 8.1699, 6.8415], [15.1246, 9.9929, -1.8709], [18.3851, 9.9861, -0.6163], [14.1847, 8.1899, -4.3403], [10.9206, 8.1787, -8.1304], [15.0925, 10.0289, 3.1523], [11.8709, 9.9947, -5.6292], [14.1673, 8.1848, 0.6271], [10.9098, 8.1681, -3.139], [8.6112, 10.0067, -1.861], [11.8861, 9.9947, -0.6223], [14.1557, 8.1914, 5.6367]]}}, "notes_on_the_results": {"doubts": ["Hop 8's Vineyard prefactor from form 1 is 3800 THz, about a hundredfold or more from our hops' median. With thermal expansion, as used, that hop's prefactor from that form is 1400 THz. We haven't tested whether the harmonic approximation holds there, so the rates or diffusion that rest on it, in r²SCAN, PBEsol and RPBE, may be far off."]}}}, "for reference, copper's vacancy, calculated alike": {"migration barrier, eV": {"r²SCAN": 0.81, "PBEsol": 0.82, "RPBE": 0.69}, "activation energy, with its formation, eV": {"r²SCAN": 1.96, "PBEsol": 2.07, "RPBE": 1.68}}, "doubts": ["Some of these results are doubtful; see the notes after them."], "notes_on_the_results": {"doubts": ["The search found other magnetic states, lower by up to 0.07 eV in r²SCAN. Their energies are used, but their structures weren't relaxed again. r²SCAN tends to overstate metals' magnetism."]}, "run_times": ["r²SCAN relaxation of the crystal, and its stresses in each functional, in our DFT code (8 atoms): 76 s on 16 vCPUs (AMD EPYC).", "r²SCAN relaxation in our DFT code, 6 runs (94 to 96 atoms): 12 to 84 s each on 16 vCPUs (AMD EPYC).", "r²SCAN single point, with a search for lower electronic states, in our DFT code (96 atoms): 19 s on one H100.", "PBEsol single point, with a search for lower electronic states, in our DFT code, 15 runs (94 to 96 atoms): 13 to 20 s each on one H200.", "RPBE single point, with a search for lower electronic states, in our DFT code, 15 runs (94 to 96 atoms): 13 to 24 s each on one H200.", "r²SCAN vibrations in our DFT code, 6 runs (94 to 96 atoms): 20 to 630 s each on one H200.", "search for forms and paths on a learned potential (94 atoms): 4,224 s on 16 vCPUs (AMD EPYC).", "r²SCAN single points on proposed structures in our DFT code, 6 runs (94 atoms): 51 to 258 s each on 16 vCPUs (AMD EPYC).", "r²SCAN climbing-image elastic band in our DFT code, 10 runs (94 atoms): 20 to 34 s each on one H200.", "r²SCAN relaxation in our DFT code, 2 runs (94 atoms): 9 to 11 s each on one H200.", "r²SCAN single point, with a search for lower electronic states, in our DFT code, 14 runs (94 atoms): 20 to 36 s each on one H200."]}